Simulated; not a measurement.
{"formula": "Li3CmTe3", "space_group": "R-3", "property": "altermagnetism and spin splitting", "method": {"name": "r²SCAN+rVV10", "program": "dft", "known_error": "Its classing of a given order agreed with a second analysis for all 137 antiferromagnets in our tests, so it is as sure as the calculated order and structure."}, "notes": ["The values leave out spin–orbit coupling.", "The remaining notes are on the crystal's structure and ground state.", "Nearly all the compounds of Cm from which the hull is built are copies of like elements' compounds, so a missing competing phase is likelier than usual.", "The gap in r²SCAN+rVV10 is typically 20 to 30% too narrow, by our tests.", "With spin–orbit coupling a gap in r²SCAN+rVV10 is usually too narrow, so it needn't be nearer the real one than the gap without.", "r²SCAN+rVV10 can choose the wrong magnetic order, or give one to a crystal that really has none."], "structure": {"cell": {"a": 7.888, "c": 21.867}, "sites": [["Li", "18f", 0.0058, 0.317, 0.1223], ["Cm", "6c", 0, 0, 0.3341], ["Te", "18f", 0.0032, 0.3527, 0.9177]], "relaxed_in": "r²SCAN+rVV10", "starting_structure": "a guess, made by putting other elements into another crystal's structure, with its cell estimated from like compounds, by learned potentials and a fit to DFT's volumes"}, "values": {"is_altermagnet": false, "largest_spin_moment_within_a_sphere_μB": 6.83}, "ground_state": {"method": "r²SCAN+rVV10", "program": "dft", "energy_above_hull_meV_per_atom": 25, "magnetic_order": "antiferromagnetic"}, "notes_on_the_results": {"notes": ["In the calculated order, spins are opposed in all of the Cm–Cm pairs at 4.55 Å. The real crystal's pattern can be another.", "It isn't an altermagnet, since an inversion takes one spin's atoms to the other's, which makes the two spins' bands the same at every k-point. None of the orders that were searched is one."]}}